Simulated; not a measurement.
{"formula": "YIr3B4", "space_group": "P6_3/m", "property": "Bader charges", "method": {"name": "r²SCAN, with Bader's analysis of the density", "program": "our DFT code", "known_error": "In our tests on over 100 crystals, our DFT code's and VASP's mean charges of an element differed by 0.01 e in the median, and by about 0.3 e at most, in perchlorates, where our DFT code's match a calculation with all the electrons."}, "notes": ["Sites are numbered by element in the order of the structure's list, and are given only where an element's atoms differ by 0.05 e or more.", "A Bader charge is not an oxidation state: in a salt it's usually smaller, and in an alloy it also counts how the atoms share the space.", "Our own script averages the atoms' charges, and gives any maximum of the density on a bond between two like atoms of a non-metal or metalloid to those atoms.", "Electrons between the atoms, as in an electride, count as an atom's unless the density has a maximum there.", "The values leave out spin–orbit coupling."], "values": {"mean_charges_e": {"Y": 1.76, "Ir": -0.59, "B": 0.0}, "charges_of_unlike_sites_e": {"B1": -0.1, "B2": 0.04}, "mean_basin_volumes_Å3": {"Y": 11.7, "Ir": 16.6, "B": 7.3}}, "structure": {"cell": {"a": 7.7, "c": 3.527}, "sites": [["Y", "2c", "1/3", "2/3", 0.25], ["Ir", "6h", 0.3256, 0.0712, 0.25], ["B", "2b", 0, 0, 0], ["B", "6h", 0.4455, 0.3952, 0.25]], "relaxed_in": "r²SCAN", "starting_structure": "a guess, made by putting other elements into another crystal's structure, and relaxing or resizing it with learned potentials"}, "ground_state": {"method": "r²SCAN", "program": "our DFT code", "energy_above_hull_meV_per_atom": 90, "magnetic_order": "none"}, "run_times": {"this_property": ["Our DFT code, r²SCAN single point with Bader charges (16 atoms, 686 k-points): 15 s on 16 vCPUs (AMD EPYC)."]}}